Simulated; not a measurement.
{"reaction": "TiBr3I + HI → TiBr2I2 + HBr", "what": "Protolysis in the gas: the I of HI takes the place of Br on Ti, and that leaves with its H.", "about": "One reaction of two uncharged molecules in the gas. The first is a precursor for atomic layer or chemical vapour deposition, a fragment of one or the product of its earlier exchanges, and the other a co-reactant, etchant, by-product or radical that it may meet. Such reactions run where doses overlap, and are only analogues of those on a surface. The reaction was listed by rule, so the same pair may react faster in another way, and its molecules may never have been made. Each is taken as a monomer, though some, such as BH3 and many of Al's, dimerise. Formulas show which atoms are joined, and no multiple bonds.", "method": {"program": "PySCF 2.15.1, in Gaussian basis sets with density fitting. Elements beyond Kr have scalar-relativistic core potentials, and lighter ones no relativity.", "search": "The learned potential OrbMol-v2 searched each molecule's shapes, conformers and spins. It sought the path from random guesses with the bonds half made, and by drawing the free molecules together, and followed each saddle down on both sides. Isomers of one complex are taken to interconvert freely.", "structures": "The lowest few forms of each molecule and the lowest path's saddles were relaxed in ωB97X-D3(BJ), in def2-TZVP with def2-SVP on C and H. So were that path's intermediates, and the reactants' complex and the deepest one where the potential binds them by over 34 kJ/mol, in one whole spin. That functional also gave the harmonic vibrations (by finite differences), the dipoles, the Mayer bond orders and the Hirshfeld charges, whose free atoms are spherical, spin-restricted Hartree–Fock ones.", "energies": "Single points on those structures in def2-TZVPD, with no counterpoise correction. ωB97M-V is the main method, and each molecule has the spin that is lowest in it. Open shells are unrestricted, and so is a singlet saddle, pair's complex or molecule with a partly filled d shell, where ωB97X-D3(BJ) finds that lower. Those states were tested for stability only in that functional, from which the others start. The d⁰ molecules of Cr, Ru and Os were tested too, unless a doubt says otherwise, but are taken as open shells only where all four functionals prefer that by 8 kJ/mol or more, since exact exchange favours it. Other singlet molecules are restricted and untested. r²SCAN has no exact exchange, and usually puts barriers too low. Spin–orbit coupling is left out, but for the levels of free O, OH and halogen atoms, which are from separate first-order PBE0 runs in our DFT code.", "CCSD(T)": "On restricted Hartree–Fock orbitals with a frozen core, in def2-TZVPP, plus MP2's change on going to def2-QZVPP. It isn't extrapolated to a complete basis. Transition metals' outer s and p shells, and the d shells of Ga to Br and In to I, are correlated in these valence bases with no counterpoise correction, which overbinds their saddles and complexes (by up to 26 kJ/mol, or 39%, in a few tests in MP2).", "thermal_terms": "Ideal gases at 1 bar, of rigid rotors with unscaled harmonic vibrations, each in one conformer. The entropy of modes under about 100 cm⁻¹ is damped by Grimme's formula. All the methods share these terms.", "rates": "Transition-state theory from the free reactants over each saddle, with Eckart's tunnelling. That is in series with their meeting, as hard spheres 5 Å across, and with the products' parting, by detailed balance with such a meeting (or for a single product, with its falling apart at kT/h). They're forward rates, in the limit of high pressure, with any complex in a steady state. An error of 10 kJ/mol changes one eightfold at 300 °C. The shared entropies' error can be tenfold too, and isn't in the spread."}, "known_errors": ["Against measurements on small molecules, ωB97M-V missed three of our five marks. Its reaction enthalpies are off by 7 kJ/mol on average (8%) in 27 cases with no transition metal, which passed, and by 20 (24%) in 14 with one, which missed. Its 16 rates of abstraction are off threefold on average, which passed. Its 12 other rates are off twentyfold, and their changes between like cases by 106%, which missed. The worst are its only two of transition metals: Ti(NMe2)4 with NH3 is ten million times too slow, for no known reason, and Fe(CO)4 with H2, which changes spin, 20,000 times too fast. Its 20 activation energies are off by 7 kJ/mol (42%), which missed. In that order CCSD(T), which lacks that Ti case, is off by 6%, 16%, elevenfold, eightfold and 21%. Four more cases have no calculated rate. Nearly all the rates are of silanes and germanes, and none is of Mo, W, Ru, Rh or Ir, nor of an exchange between centres, a silylation, an addition to an oxo or a transfer of O.", "In 47 random cases with a rate, most of them small, a separate search from other random starts gave one over ten times higher in 1 (2%), by 300,000 times, and over ten times lower in 2.", "DFT refines only the potential's lowest saddle for a stage, unless that fails. "], "molecules": {"TiBr3I": {"spin": "singlet", "reacting_bonds": ["Ti–Br 2.30 Å, order 1.24"], "dipole_D": 0.38, "symmetry_number": 3}, "HI": {"spin": "singlet", "reacting_bonds": ["H–I 1.61 Å, order 0.99"], "dipole_D": 0.51, "symmetry_number": 1}, "TiBr2I2": {"spin": "singlet", "reacting_bonds": ["Ti–I 2.49 Å, order 1.33"], "dipole_D": 0.43, "symmetry_number": 2}, "HBr": {"spin": "singlet", "reacting_bonds": ["H–Br 1.42 Å, order 0.99"], "dipole_D": 0.95, "symmetry_number": 1}}, "reaction_enthalpy_at_298_K_kJ_mol": {"ωB97M-V": 13.2, "PBE0-D3(BJ)": 8.6, "r²SCAN-D4": 11.1, "CCSD(T)": 6.4, "range": "6.8 kJ/mol, 69% of their mean size", "signs": "agree"}, "of_which_zero_point_kJ_mol": 1.3, "reaction_entropy_at_298_K_J_mol_K": 1.4, "ωB97M-V_reaction_free_energy_at_1_bar_kJ_mol": {"100 °C": 12.7, "200 °C": 12.8, "300 °C": 12.8, "400 °C": 12.9}, "paths": [{"whole_spin": "singlet", "tries": 192, "path": "The lowest found. A lower one may exist.", "stages": [{"saddle_between": "the reactants' complex and the products' complex, by descents in DFT", "imaginary_mode_cm-1": "558i", "enthalpy_over_the_free_reactants_at_298_K_kJ_mol": {"ωB97M-V": 72.3, "PBE0-D3(BJ)": 46.3, "r²SCAN-D4": 50.7, "CCSD(T)": 62.6, "range": "26.0 kJ/mol, 45% of their mean size", "signs": "agree"}, "of_which_zero_point_kJ_mol": -3.7, "entropy_at_298_K_J_mol_K": -135.6, "parting": ["Ti–Br 2.57 Å, order 0.73", "H–I 1.82 Å, order 0.54"], "forming": ["Ti–I 2.80 Å, order 0.71", "H–Br 1.74 Å, order 0.39"], "charge_on_the_first_reactants_atoms_e": -0.07, "structure_Å": "Ti 0.00 0.00 0.00; Br 2.25 -0.35 0.21; Br -1.05 -2.31 0.44; Br -0.30 2.31 -0.05; I -0.47 -0.43 -2.45; I -0.72 0.15 2.71; H -1.05 -1.49 1.97"}]}], "rates": {"°C": [100, 200, 300, 400], "log10_rate_constant_cm3_per_molecule_and_s": {"ωB97M-V": [-23.5, -21.3, -19.7, -18.6], "PBE0-D3(BJ)": [-19.9, -18.4, -17.4, -16.6], "r²SCAN-D4": [-20.5, -18.9, -17.8, -17.0], "CCSD(T)": [-22.2, -20.2, -18.9, -17.9], "range": [3.6, 2.9, 2.3, 2.0]}, "ωB97M-V_log10_chance_per_collision": [-13.9, -11.7, -10.2, -9.1], "ωB97M-V_limited_at_300_°C_by": "a saddle", "ωB97M-V_tunnelling_factor_at_the_highest_saddle": [1.2, 1.1, 1.1, 1.1]}, "doubts": ["Some of these results are doubtful; see the notes after them."], "notes_on_the_results": {"doubts": ["TiBr3I didn't converge in PW6B95-D3(BJ)."]}, "run_times": ["search over shapes, conformers and spins, with the learned potential OrbMol-v2, 4 runs (2 to 5 atoms): 7 to 31 s each on 4 vCPUs (AMD EPYC, Intel Xeon).", "ωB97X-D3(BJ) relaxations and vibrations, and single points in four functionals, in PySCF, 2 runs (5 atoms): 823 to 1,258 s each on 8 vCPUs (AMD EPYC).", "ωB97X-D3(BJ) relaxations and vibrations, and single points in four functionals, in PySCF, 2 runs (2 atoms): 10 to 11 s each on 4 vCPUs (AMD EPYC).", "search for a reaction's path, with the learned potential OrbMol-v2, 2 runs (7 atoms): 107 to 146 s each on 16 vCPUs (Intel Xeon).", "ωB97X-D3(BJ) saddle search and vibrations, and single points in four functionals, in PySCF (7 atoms): 3,908 s on 8 vCPUs (AMD EPYC).", "CCSD(T) in a triple-zeta basis, and MP2 in that and a quadruple-zeta one, in PySCF (7 atoms): 2,835 s on 32 vCPUs (Intel Xeon).", "CCSD(T) in a triple-zeta basis, and MP2 in that and a quadruple-zeta one, in PySCF, 2 runs (5 atoms): 789 to 1,026 s each on 16 vCPUs (AMD EPYC).", "CCSD(T) in a triple-zeta basis, and MP2 in that and a quadruple-zeta one, in PySCF, 2 runs (2 atoms): 5 to 6 s each on 4 vCPUs (AMD EPYC)."]}